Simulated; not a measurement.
{"property": "local vibrational modes of a defect", "host": "cubic BN", "formula": "BN", "defect": "Be on a site of B paired with an interstitial H", "symbol": "Be_B–H_i", "charge": "0", "space_group_of_the_host": "F-43m", "series": ["Local modes of an interstitial H paired with another defect, in cubic BN", "Local modes of Be_B–H_i in cubic BN, by charge", "Local modes of Be_B–H_i(0) across hosts"], "method": "Every value is calculated by DFT, and not measured, in the plane-wave PAW program VASP 6.6.1, and is in the meta-GGA r²SCAN unless it's under another method's name. The cell has 96 sites, on the lattice of r²SCAN in our DFT code, with one mean-value k-point, a cutoff of 500 eV and the PAW files B_GW, Be, H_GW and N_GW_new. Each run began with a rough one in PBEsol. The form and spin that it starts from were the lowest at this charge in HSE06, in a search of many sites, shapes and spins in our DFT code, on an earlier build, in which this charge is stable for some Fermi levels. That leaves out states whose carrier spreads into the host's bands. Such a search misses a lower form in about 4% of cases. r²SCAN relaxed that start, and moved each light atom (H#2 and Be#1) by ±0.02 Å along three axes. The other force constants began as the perfect supercell's in r²SCAN, with guessed springs for new bonds. Those that a local mode needs were then calculated, by further moves along it, until at least 95% of it lay along calculated moves. That analysis is by our own code. To compare methods, the screened hybrid HSE06 and the GGAs PBEsol and RPBE were each set to relax the defect in that cell, and to move it there along the highest of those modes, up to three (only the highest of a degenerate set), allowing for a small change in their shape. All keep that one lattice. Each method's own would change its values. A stretch's anharmonic levels solve Schrödinger's equation on r²SCAN's curve along that mode alone. That leaves out its coupling to bends, rotation and the neighbours' own motion, which matters most for H between two atoms or in a strong hydrogen bond. There is no dispersion term, spin–orbit coupling, temperature or zero-point expansion of the lattice.", "lab_check": "For modes of H, r²SCAN passed a check against 43 measured lines, mostly stretches, in Si, Ge, III–V and II–VI compounds and oxides. Taking the anharmonic fundamental where one is given, it was 3.3% off on average and 12% at worst, and its changes between defects in one host were 15% off, with the right sign in all 61 that were over 3%. Ten of those stretches have only a harmonic value, which was 5% too high on average. With the same anharmonic shifts, HSE06 was about 4% off (mostly too high), PBEsol 6% (mostly too low) and RPBE 3%. For modes of heavier atoms, r²SCAN passed a check against 45 measured lines in semiconductors, with none in an oxide. It found no mode for one. Its harmonic values of the rest were 2.0% off on average and 9% at worst, and its changes between defects in one host were 8% off, with the right sign in 269 of the 270 that were over 3%. HSE06 was about 2% off, and PBEsol and RPBE 3 to 4% too low. Over both H and heavier atoms, 45 isotope shifts were 4.6% off. Most of the measured lines were read in abstracts, reviews and tables, and no mode in a gap of the host's bands was among them.", "known_error": "In 95 defects in oxides, nitrides and other crystals with wide gaps, a cell of about twice this size changed local modes by 0.5% on average and 2.6% at most, but for one that relaxed otherwise. A 2×2×2 k-mesh changed those of about 120 defects by 0.2% on average and 3% at most. Harder PAW files at 950 eV changed 115 defects' modes by 0.5% on average and 7% at most. Moving every atom changed three defects' by at most 0.2%. A mode near a band's edge can count as local in one cell and not in another, and one can be missed if it's weakly localised, above all in a gap, or if it lies mostly on a displaced neighbour. Under 1,000 cm⁻¹ HSE06's values, which come from its forces, are now and then rough. ", "definitions": "A local mode here lies outside the perfect crystal's phonon bands (over 1% above their top, or in a gap and 2.5% clear of them), and has at least 30% of its kinetic energy on the light atoms and their neighbours. The defect's other atoms may have modes of their own, which are given apart, and only where they were calculated and lie over 2% above the bands. The point group is that of the atoms within about 3 Å of the defect, to 0.05 Å. Modes that it makes degenerate are given as one, at their mean, since the cell's shape and its k-points can split them, and can lower the point group too. Wavenumbers are harmonic unless they're called anharmonic, and are for each element's commonest isotope. Whether a mode shows in infrared absorption or Raman scattering isn't calculated. A light atom's force constants and own wavenumbers are with every other atom held, along its three principal axes, and aren't lines of a spectrum. Its quartiles are those of the wavenumbers among which its kinetic energy along that axis is shared once all atoms move. Inside the host's bands these are rough, since they rest mostly on the perfect crystal's force constants, and are no sharp lines. A small v is a vacancy.", "notes": ["PBEsol has no values, as by our test it relaxed to another structure, or put the unpaired electrons elsewhere."], "structure_in_r²SCAN": {"shape": "One Be lies 0.39 Å from a 4-fold site of B, with 1 H at 1.40 Å and 3 N at 1.55 to 1.63 Å. One H lies between the sites, with 1 N at 1.02 Å. Those two atoms are 1.40 Å apart.", "point_group": "Cs", "atoms_Å": {"Be#1": "0.000 0.000 0.000", "H#2": "-1.244 -0.453 0.452", "N#3": "-1.317 -1.170 1.169", "N#4": "0.695 0.779 1.152", "N#5": "0.695 -1.153 -0.779", "N#6": "-1.221 0.758 -0.759"}, "largest_force_left_eV/Å": 0.007}, "electrons_in_r²SCAN": {"net_spin_μB": 0, "least_gap_within_one_spin_at_the_k_point_eV": 5.67, "energies_of_other_net_spins_above_it_unrelaxed_eV": {"2 μB": 5.62}}, "top_of_the_host's_phonon_bands_in_r²SCAN": "1312 cm⁻¹, from the force constants of a perfect cell of 216 sites. Those lack the long-range field of the longest longitudinal optical waves, which may lie higher, or in a gap. Without that field a gap among the optical bands can also close, and a mode in it then isn't listed.", "local_modes": [{"r²SCAN_wavenumber_cm⁻¹": 3304, "degeneracy": 1, "lies": "152% above the host's phonon bands", "motion": "It mainly stretches N#3–H#2.", "shares_of_its_kinetic_energy": {"H#2": 0.94, "N#3": 0.06}, "moves_for_a_longest_of_1": {"H#2": "0.28 0.68 -0.68", "N#3": "-0.01 -0.05 0.05"}, "changes_of_bonds_with_those_moves": {"H#2–N#3": 1.05, "Be#1–H#2": -0.7}, "direction_of_H#2's_move": "16° from a ⟨110⟩ direction", "isotopes_in_r²SCAN": [{"change": "D in place of H at H#2", "wavenumber_cm⁻¹": 2414, "shift_cm⁻¹": -889.5, "ratio_of_H's_to_D's": 1.368}, {"change": "¹⁵N in place of ¹⁴N at N#3", "wavenumber_cm⁻¹": 3297, "shift_cm⁻¹": -6.5}], "anharmonic_in_r²SCAN": {"fundamental_cm⁻¹": "not given, as the stretch pulls on the neighbours too hard for one coordinate to describe it, which makes its harmonic value rough too", "change_in_N#3–H#2_in_Å_and_energy_in_eV": ["-0.259 2.535", "-0.130 0.451", "0.000 0.000", "0.130 0.249", "0.259 0.765", "0.389 1.342", "0.518 1.898"]}, "by_method_cm⁻¹": {"r²SCAN": 3304, "HSE06": 3352, "RPBE": 3068}, "methods'_range_as_%_of_their_mean": 8.8}, {"r²SCAN_wavenumber_cm⁻¹": 1738, "degeneracy": 1, "lies": "32% above the host's phonon bands", "motion": "H#2 moves across its bond to N#3: a bend, or wag.", "shares_of_its_kinetic_energy": {"H#2": 0.85, "Be#1": 0.08, "N#3": 0.06}, "moves_for_a_longest_of_1": {"Be#1": "0.08 0.04 -0.04", "H#2": "-0.97 0.16 -0.16", "N#3": "0.02 -0.05 0.05"}, "changes_of_bonds_with_those_moves": {"H#2–N#3": 0.22, "Be#1–H#2": 0.86}, "direction_of_H#2's_move": "13° from a ⟨100⟩ direction", "isotopes_in_r²SCAN": [{"change": "D in place of H at H#2", "wavenumber_cm⁻¹": 1340, "shift_cm⁻¹": -397.8, "ratio_of_H's_to_D's": 1.297}, {"change": "¹⁵N in place of ¹⁴N at N#3", "wavenumber_cm⁻¹": 1734, "shift_cm⁻¹": -3.4}], "by_method_cm⁻¹": {"r²SCAN": 1738, "HSE06": 1721, "RPBE": 1791}, "methods'_range_as_%_of_their_mean": 4.0}], "light_atoms_in_r²SCAN": [{"atom": "H#2", "neighbours_Å": {"N#3": 1.016, "Be#1": 1.399}, "angle_between_them_°": 121, "nearest_N_O_or_F_that_it_faces": "N#6, at 1.71 Å from it and 2.73 Å from N#3, with an angle of 177° at the H", "principal_axes": [{"axis": "-0.29 -0.68 0.68", "force_constant_eV/Å²": 38.0, "own_wavenumber_cm⁻¹": 3202, "quartiles_cm⁻¹": [3300, 3300, 3300]}, {"axis": "-0.96 0.21 -0.20", "force_constant_eV/Å²": 9.66, "own_wavenumber_cm⁻¹": 1615, "quartiles_cm⁻¹": [1740, 1740, 1740]}, {"axis": "0.00 0.71 0.71", "force_constant_eV/Å²": 2.92, "own_wavenumber_cm⁻¹": 887, "quartiles_cm⁻¹": [640, 840, 1060]}], "harmonic_zero_point_energy_saved_by_D_meV": 99}, {"atom": "Be#1", "neighbours_Å": {"H#2": 1.399, "N#4": 1.555, "N#5": 1.555, "N#6": 1.625}, "principal_axes": [{"axis": "0.01 0.71 0.71", "force_constant_eV/Å²": 33.7, "own_wavenumber_cm⁻¹": 1008, "quartiles_cm⁻¹": [600, 1110, 1300]}, {"axis": "0.95 -0.22 0.22", "force_constant_eV/Å²": 29.0, "own_wavenumber_cm⁻¹": 936, "quartiles_cm⁻¹": [610, 920, 1080]}, {"axis": "0.31 0.67 -0.67", "force_constant_eV/Å²": 9.92, "own_wavenumber_cm⁻¹": 547, "quartiles_cm⁻¹": [220, 220, 430]}]}], "bonds_by_method_Å": {"H#2–N#3": {"r²SCAN": 1.016, "HSE06": 1.016, "RPBE": 1.034}, "H#2···N#6": {"r²SCAN": 1.713, "HSE06": 1.716, "RPBE": 1.677}, "Be#1–H#2": {"r²SCAN": 1.399, "HSE06": 1.404, "RPBE": 1.391}}, "host_crystal": {"primitive_cell_Å": ["1.8049 -1.8049 0.0000", "-1.8049 0.0000 -1.8049", "1.8049 1.8049 0.0000"], "supercell_matrices": {"96 sites": [[2, -2, 0], [4, 3, 3], [-2, 1, 3]]}}, "run_times": ["r²SCAN relaxation, force constants and local modes, in VASP, in the small cell (97 atoms): 1,167 s on 16 vCPUs (AMD EPYC).", "HSE06 relaxation and displacements, in VASP, in the small cell (97 atoms): 1,143 s on 16 vCPUs (AMD EPYC).", "PBEsol relaxation and displacements, in VASP, in the small cell (97 atoms): 197 s on 16 vCPUs (AMD EPYC).", "RPBE relaxation and displacements, in VASP, in the small cell (97 atoms): 195 s on 16 vCPUs (AMD EPYC).", "r²SCAN single point at another spin, in VASP, in the small cell (97 atoms): 70 s on 16 vCPUs (AMD EPYC)."]}